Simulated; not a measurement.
{"series": "Ordered monolayers: R–OH → RO* + ½ H₂; bare Ta(110); 5.21 molecules per nm²", "what_changes": "the tail", "about": "These values are gathered from the members' own records, and the series may have further members that aren't given here. A pair of members is compared in the methods that have both. The methods disagree on it if two put it in opposite orders, each by more than any stated margin, and it's otherwise too close to tell if one is within that margin. Signs are counted likewise. A percentage is null where the mean size is within the margin. Agreement between methods doesn't show that they're right.", "quantities": [{"quantity": "the energy of the equation, per molecule, in eV", "methods_and_checks": ["Plane-wave PAW DFT in VASP 6.6.1, at 0 K with no vibrations. rev-vdW-DF2 relaxed the structures, and r²SCAN+rVV10, optB88-vdW and BEEF-vdW are single points on those. These calculations missed our marks against measured monolayers, as their changes of work function are off by 69 to 87%, mostly too negative, and their energies are unchecked. A second, harder search of 55 random layers found a packing over 0.1 eV lower for 3 of them, by up to 0.3 eV (16%). It moved their changes of work function, which depend strongly on the packing, by about 0.14 eV (12%) on average, and by up to 1.6 eV."], "members": [{"member": "R = phenyl", "rev-vdW-DF2": -2.29, "r²SCAN+rVV10": -2.52, "optB88-vdW": -2.46, "BEEF-vdW": -1.79}, {"member": "R = octyl", "rev-vdW-DF2": -2.66, "r²SCAN+rVV10": -2.85, "optB88-vdW": -2.97, "BEEF-vdW": -2.21}, {"member": "R = dodecyl", "rev-vdW-DF2": -3.03, "r²SCAN+rVV10": -3.24, "optB88-vdW": -3.48, "BEEF-vdW": -2.54}, {"member": "R = octadecyl", "rev-vdW-DF2": -3.57, "r²SCAN+rVV10": -3.77, "optB88-vdW": -4.23, "BEEF-vdW": -2.98}], "agreement": {"margin": 0.1, "all methods": {"on_each_member's_sign": {"agree": 4, "disagree": 0}, "on_each_pair's_order": {"agree": 6, "disagree": 0}}, "r²SCAN+rVV10 against rev-vdW-DF2": {"on_each_member's_sign": {"agree": 4, "disagree": 0}, "on_each_pair's_order": {"agree": 6, "disagree": 0}, "mean_difference": -0.208, "mean_absolute_difference_as_percent_of_the_mean_size": 7.2, "mean_absolute_difference_in_changes_between_members_as_percent_of_their_mean_size": 3.1}, "optB88-vdW against rev-vdW-DF2": {"on_each_member's_sign": {"agree": 4, "disagree": 0}, "on_each_pair's_order": {"agree": 6, "disagree": 0}, "mean_difference": -0.398, "mean_absolute_difference_as_percent_of_the_mean_size": 13.8, "mean_absolute_difference_in_changes_between_members_as_percent_of_their_mean_size": 38.2}, "BEEF-vdW against rev-vdW-DF2": {"on_each_member's_sign": {"agree": 4, "disagree": 0}, "on_each_pair's_order": {"agree": 6, "disagree": 0}, "mean_difference": 0.507, "mean_absolute_difference_as_percent_of_the_mean_size": 17.6, "mean_absolute_difference_in_changes_between_members_as_percent_of_their_mean_size": 10.2}}}, {"quantity": "the change of work function, in eV", "methods_and_checks": ["Plane-wave PAW DFT in VASP 6.6.1, at 0 K with no vibrations. rev-vdW-DF2 relaxed the structures, and r²SCAN+rVV10, optB88-vdW and BEEF-vdW are single points on those. These calculations missed our marks against measured monolayers, as their changes of work function are off by 69 to 87%, mostly too negative, and their energies are unchecked. A second, harder search of 55 random layers found a packing over 0.1 eV lower for 3 of them, by up to 0.3 eV (16%). It moved their changes of work function, which depend strongly on the packing, by about 0.14 eV (12%) on average, and by up to 1.6 eV."], "members": [{"member": "R = phenyl", "rev-vdW-DF2": -2.01, "r²SCAN+rVV10": -2.2, "optB88-vdW": -1.98, "BEEF-vdW": -1.96}, {"member": "R = octyl", "rev-vdW-DF2": -2.62, "r²SCAN+rVV10": -2.81, "optB88-vdW": -2.6, "BEEF-vdW": -2.59}, {"member": "R = dodecyl", "rev-vdW-DF2": -2.54, "r²SCAN+rVV10": -2.72, "optB88-vdW": -2.51, "BEEF-vdW": -2.51}, {"member": "R = octadecyl", "rev-vdW-DF2": -2.53, "r²SCAN+rVV10": -2.71, "optB88-vdW": -2.51, "BEEF-vdW": -2.5}], "agreement": {"margin": 0.3, "all methods": {"on_each_member's_sign": {"agree": 4, "disagree": 0}, "on_each_pair's_order": {"agree": 3, "disagree": 0, "too_close_to_tell": 3}}, "r²SCAN+rVV10 against rev-vdW-DF2": {"on_each_member's_sign": {"agree": 4, "disagree": 0}, "on_each_pair's_order": {"agree": 3, "disagree": 0, "too_close_to_tell": 3}, "mean_difference": -0.185, "mean_absolute_difference_as_percent_of_the_mean_size": 7.6, "mean_absolute_difference_in_changes_between_members_as_percent_of_their_mean_size": 2.2}, "optB88-vdW against rev-vdW-DF2": {"on_each_member's_sign": {"agree": 4, "disagree": 0}, "on_each_pair's_order": {"agree": 3, "disagree": 0, "too_close_to_tell": 3}, "mean_difference": 0.025, "mean_absolute_difference_as_percent_of_the_mean_size": 1.0, "mean_absolute_difference_in_changes_between_members_as_percent_of_their_mean_size": 2.2}, "BEEF-vdW against rev-vdW-DF2": {"on_each_member's_sign": {"agree": 4, "disagree": 0}, "on_each_pair's_order": {"agree": 3, "disagree": 0, "too_close_to_tell": 3}, "mean_difference": 0.035, "mean_absolute_difference_as_percent_of_the_mean_size": 1.4, "mean_absolute_difference_in_changes_between_members_as_percent_of_their_mean_size": 3.3}}}]}